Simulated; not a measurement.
{"material": "P-3m1 HfSe₂(0001) on I-42d AgInTe₂(001)", "family": "junctions of semiconductors and insulators", "design": {"substrate": "AgInTe2", "film": "HfSe2", "fit": 1}, "method": "One abrupt interface between two stoichiometric slabs in vacuum, at 0 K, with the film strained to the substrate. Indices are on the axes of each space group's standard setting. Each crystal was relaxed beforehand in r²SCAN+rVV10 in VASP. The learned potential PET-MAD ranked its faces and endings, and with D3 chose the arrangement, and but for magnetic metals and some other magnets set the film's thinning and inner displacements and each slab's far face, which DFT holds as they are. r²SCAN+rVV10 in our DFT code (PAW, 480 eV, dipole correction) relaxed up to 6 Å on each side of the interface, and the same atoms of each slab alone, for up to three pairs of endings. The values are those of the pair with the highest work of separation less the cost of its two cuts, which is the potential's less what the bare slabs gain in DFT. Band edges are those of the unstrained bulk crystals in HSE06, plus any spin–orbit shift from r²SCAN in VASP, lined up by the atoms' potentials in each slab's middle, and followed to the interface along any field there.", "check_against_measurements": {"summary": "The valence offsets were compared with published measurements on 103 pairs, whatever face was measured, and the conduction offsets on 40, many of them derived from measured gaps. They were 0.91 and 0.93 eV off (root mean square). Half of the valence offsets were within 0.38 eV, but 19 missed by over 1 eV, and the worst by 3.9 eV. Sorted afterwards, those with a face that is said to be made neutral by a partly filled plane, or with a warning of a field, did no better than predicting no change, and those with a gap of over 6 eV were about 1.2 eV off. The work and the dipole are unchecked. About a fifth of the library was added after this comparison: most of its magnets, ordered alloys and semimetals, every crystal of over 24 atoms, and those with Pr, Nd or a noble gas.", "properties": {"valence offset": {"bar": "missed, with a mean error in a change of 0.92 eV, against a bar of 0.35 and 1.76 for predicting no change", "least_change_taken_as_resolved": "0.95 eV"}, "conduction offset": {"bar": "missed, with a mean error in a change of 0.70 eV, against a bar of 0.35 and 1.42 for predicting no change", "least_change_taken_as_resolved": "0.95 eV"}}}, "known_limit": "Our DFT code often warns that a k-mesh, which is shifted off Γ, lacks the crystal's symmetry. For 107 bulk crystals with that warning, the HSE06 gaps were within 0.1 eV of VASP's. Its effect on the slabs is untested.", "warnings": ["Nothing tests how far the two crystals would react in time, or whether this interface could be grown. Other faces, endings or oxygen contents can give very different values."], "caution": "Some of these results are doubtful; see the notes after them.", "substrate": {"formula": "AgInTe2", "space_group": "I-42d", "lattice_lengths_A": [6.496, 6.496, 12.691], "face": "(001)", "cells_in_the_ending": 1, "outer_planes_before_relaxing": "Te, AgIn at 1.6 Å (the cut goes through a plane of Te₂, and leaves it partly filled, with Te)", "on_the_relaxed_bare_face": "each element's outermost atom lies at a depth of 0.0 Å for Te, 1.8 Å for Ag and 2.1 Å for In", "hse06_gap_eV": 0.8, "r2scan_rvv10_gap_without_spin_orbit_coupling_eV": 0.55, "spin_orbit_coupling_included": true, "bare_ionisation_energy_eV": 5.77, "bare_electron_affinity_eV": 4.97}, "film": {"formula": "HfSe2", "space_group": "P-3m1", "lattice_lengths_A": [3.755, 3.755, 6.19], "face": "(0001)", "cells_in_the_ending": 1, "outer_planes_before_relaxing": "Se, Hf at 1.6 Å", "on_the_relaxed_bare_face": "each element's outermost atom lies at a depth of 0.0 Å for Se and 1.5 Å for Hf", "note": "The lattice lengths are the unstrained crystal's, and the bare levels the strained film's.", "hse06_gap_eV": 1.0, "r2scan_rvv10_gap_without_spin_orbit_coupling_eV": 0.78, "spin_orbit_coupling_included": true, "bare_ionisation_energy_eV": 5.95, "bare_electron_affinity_eV": 4.96}, "fit": "10 cells of HfSe₂(0001) on 3 of AgInTe₂(001), with [1-100] along [100], in 126.6 Å² and 204 atoms; the film is strained by +3.8% and −0.1% in the plane and −1.3% along its normal", "values": {"valence_offset_eV": -0.14, "conduction_offset_eV": 0.06, "work_of_separation_J_per_m2": 0.14, "shortest_distance_across_A": 3.68, "interface_dipole_eV": 0.04, "alignment": "between types I and II, as the two conduction edges are nearly level"}, "standard_errors": {}, "definitions": {"valence_offset_eV": "The film's valence edge less the substrate's.", "conduction_offset_eV": "The film's conduction edge less the substrate's.", "work_of_separation_J_per_m2": "The energy to part the interface into two relaxed slabs, with the film still strained.", "shortest_distance_across_A": "The shortest distance between an atom of the substrate and one of the film.", "interface_dipole_eV": "How far joining raises the film's levels against the substrate's, from where a common vacuum level puts them."}, "search": ["the learned potential PET-MAD, with D3's dispersion, relaxed 32 placings, and has a work of separation of 0.12 J/m² for this one", "AgInTe₂ ends, before relaxing and in one cell of its face, in Te, AgIn at 1.6 Å (the cut goes through a plane of Te₂, and leaves it partly filled, with Te)", "HfSe₂ ends, before relaxing and in one cell of its face, in Se, Hf at 1.6 Å"], "other_endings": [], "bonding": "shortest distance across 3.68 Å (Se–Te, the film's atom first); contacts within 1.17 times their covalent radii and 0.7 Å of both atoms' shortest: none", "structure": {"cell_A": [[6.496, 0.0, 0.0], [0.0, 19.489, 0.0], [0.0, 0.0, 61.44]], "symbols": "Te Ag In Te Te Ag In Te Te Ag In Te Te Ag In Te Te Ag In Te Te Ag In Te Te Ag In Te Te Ag In Te Te Ag In Te Te Ag In Te Te Ag In Te Te Ag In Te Te Ag In Te Te Ag In Te Te Ag In Te Te Ag In Te Te Ag In Te Te Ag In Te Te Ag In Te Te Ag In Te Te Ag In Te Se Hf Se Se Hf Se Se Hf Se Se Hf Se Se Hf Se Se Hf Se Se Hf Se Se Hf Se Se Hf Se Se Hf Se Se Hf Se Se Hf Se Se Hf Se Se Hf Se Se Hf Se Se Hf Se Se Hf Se Se Hf Se Se Hf Se Se Hf Se Se Hf Se Se Hf Se Se Hf Se Se Hf Se Se Hf Se Se Hf Se Se Hf Se Se Hf Se Se Hf Se Se Hf Se Se Hf Se Se Hf Se Se Hf Se Se Hf Se Se Hf Se Se Hf Se Se Hf Se Se Hf Se Se Hf Se Se Hf Se", "substrate_atoms": 84, "positions_from_the_learned_potential_A": [[4.59, 5.43, 6.93], [4.15, 3.6, 8.79], [5.99, 19.08, 9.09], [1.65, 4.73, 10.23], [4.76, 1.65, 10.55], [3.06, 6.34, 11.99], [0.05, 3.26, 12.02], [4.87, 4.9, 13.58], [1.62, 1.6, 13.58], [0.0, 0.0, 15.17], [3.25, 3.25, 15.17], [4.9, 1.62, 16.76], [1.6, 4.87, 16.76], [0.0, 3.25, 18.34], [3.25, 0.0, 18.34], [1.62, 1.65, 19.93], [4.87, 4.84, 19.93], [3.25, 3.25, 21.51], [0.0, 0.0, 21.51], [1.65, 4.87, 23.1], [4.84, 1.62, 23.1], [3.13, 0.15, 24.72], [0.02, 3.2, 24.65], [4.93, 4.97, 26.17], [1.5, 1.61, 26.44], [0.37, 18.66, 27.88], [2.82, 3.79, 27.59], [2.24, 5.21, 29.75], [4.59, 11.93, 6.93], [4.15, 10.09, 8.79], [5.99, 6.09, 9.09], [1.65, 11.23, 10.23], [4.76, 8.14, 10.55], [3.06, 12.83, 11.99], [0.05, 9.76, 12.02], [4.87, 11.4, 13.58], [1.62, 8.09, 13.58], [0.0, 6.5, 15.17], [3.25, 9.74, 15.17], [4.9, 8.12, 16.76], [1.6, 11.37, 16.76], [0.0, 9.74, 18.34], [3.25, 6.5, 18.34], [1.62, 8.15, 19.93], [4.87, 11.34, 19.93], [3.25, 9.74, 21.51], [0.0, 6.5, 21.51], [1.65, 11.37, 23.1], [4.84, 8.12, 23.1], [3.13, 6.64, 24.73], [0.01, 9.7, 24.66], [4.9, 11.46, 26.17], [1.5, 8.11, 26.43], [0.4, 5.68, 27.89], [2.79, 10.29, 27.61], [2.17, 11.69, 29.78], [4.59, 18.42, 6.93], [4.15, 16.59, 8.79], [5.99, 12.59, 9.09], [1.65, 17.72, 10.23], [4.76, 14.64, 10.55], [3.06, 19.33, 11.99], [0.05, 16.26, 12.02], [4.87, 17.89, 13.58], [1.62, 14.59, 13.58], [0.0, 12.99, 15.17], [3.25, 16.24, 15.17], [4.9, 14.62, 16.76], [1.6, 17.87, 16.76], [0.0, 16.24, 18.34], [3.25, 12.99, 18.34], [1.62, 14.64, 19.93], [4.87, 17.84, 19.93], [3.25, 16.24, 21.51], [0.0, 12.99, 21.51], [1.65, 17.87, 23.1], [4.84, 14.62, 23.1], [3.13, 13.15, 24.72], [0.01, 16.2, 24.65], [4.91, 17.95, 26.16], [1.49, 14.59, 26.43], [0.35, 12.16, 27.9], [2.8, 16.77, 27.58], [2.18, 18.14, 29.76], [5.74, 14.66, 54.51], [4.69, 12.71, 52.99], [0.37, 12.71, 51.48], [5.82, 14.66, 48.38], [4.76, 12.71, 46.86], [0.44, 12.71, 45.33], [5.82, 14.66, 42.27], [4.76, 12.71, 40.74], [0.44, 12.71, 39.22], [5.89, 14.66, 36.11], [4.83, 12.71, 34.59], [0.52, 12.7, 33.07], [5.74, 18.56, 54.51], [4.69, 16.6, 52.99], [0.37, 16.61, 51.48], [5.82, 18.55, 48.38], [4.76, 16.61, 46.86], [0.44, 16.6, 45.33], [5.82, 18.55, 42.27], [4.76, 16.61, 40.74], [0.44, 16.6, 39.22], [5.88, 18.56, 36.12], [4.83, 16.6, 34.59], [0.52, 16.62, 33.08], [2.5, 16.61, 54.51], [1.44, 14.65, 52.99], [3.62, 14.66, 51.48], [2.58, 16.61, 48.38], [1.51, 14.66, 46.86], [3.69, 14.65, 45.33], [2.58, 16.61, 42.27], [1.51, 14.66, 40.74], [3.69, 14.65, 39.22], [2.65, 16.6, 36.12], [1.57, 14.66, 34.59], [3.76, 14.66, 33.06], [5.74, 2.96, 54.51], [4.69, 1.01, 52.99], [0.37, 1.02, 51.48], [5.82, 2.96, 48.38], [4.76, 1.02, 46.86], [0.44, 1.01, 45.33], [5.82, 2.96, 42.27], [4.76, 1.02, 40.74], [0.44, 1.01, 39.22], [5.89, 2.97, 36.12], [4.83, 1.02, 34.59], [0.52, 1.01, 33.08], [2.5, 1.02, 54.51], [1.44, 18.55, 52.99], [3.62, 18.56, 51.48], [2.58, 1.01, 48.38], [1.51, 18.56, 46.86], [3.69, 18.55, 45.33], [2.58, 1.01, 42.27], [1.51, 18.56, 40.74], [3.69, 18.55, 39.22], [2.65, 1.03, 36.13], [1.57, 18.55, 34.63], [3.75, 18.56, 33.1], [5.74, 6.86, 54.51], [4.69, 4.91, 52.99], [0.37, 4.91, 51.48], [5.82, 6.86, 48.38], [4.76, 4.91, 46.86], [0.44, 4.91, 45.33], [5.82, 6.86, 42.27], [4.76, 4.91, 40.74], [0.44, 4.91, 39.22], [5.89, 6.87, 36.12], [4.82, 4.91, 34.6], [0.51, 4.92, 33.09], [2.5, 4.91, 54.51], [1.44, 2.96, 52.99], [3.62, 2.97, 51.48], [2.58, 4.91, 48.38], [1.51, 2.96, 46.86], [3.69, 2.96, 45.33], [2.58, 4.91, 42.27], [1.51, 2.96, 40.74], [3.69, 2.96, 39.22], [2.64, 4.92, 36.12], [1.57, 2.96, 34.6], [3.76, 2.97, 33.08], [5.74, 10.76, 54.51], [4.69, 8.81, 52.99], [0.37, 8.81, 51.48], [5.82, 10.76, 48.38], [4.76, 8.81, 46.86], [0.44, 8.81, 45.33], [5.82, 10.76, 42.27], [4.76, 8.81, 40.74], [0.44, 8.81, 39.22], [5.89, 10.77, 36.12], [4.83, 8.81, 34.59], [0.52, 8.82, 33.07], [2.5, 8.81, 54.51], [1.44, 6.86, 52.99], [3.62, 6.86, 51.48], [2.58, 8.81, 48.38], [1.51, 6.86, 46.86], [3.69, 6.86, 45.33], [2.58, 8.81, 42.27], [1.51, 6.86, 40.74], [3.69, 6.86, 39.22], [2.65, 8.81, 36.12], [1.57, 6.87, 34.61], [3.76, 6.86, 33.08], [2.5, 12.71, 54.51], [1.44, 10.76, 52.99], [3.62, 10.76, 51.48], [2.58, 12.71, 48.38], [1.51, 10.76, 46.86], [3.69, 10.76, 45.33], [2.58, 12.71, 42.27], [1.51, 10.76, 40.74], [3.69, 10.76, 39.22], [2.64, 12.72, 36.11], [1.58, 10.76, 34.62], [3.76, 10.76, 33.09]], "relaxed_positions_A": [[4.59, 5.43, 6.93], [4.15, 3.6, 8.79], [5.99, 19.08, 9.09], [1.65, 4.73, 10.23], [4.76, 1.65, 10.55], [3.06, 6.34, 11.99], [0.05, 3.26, 12.02], [4.87, 4.9, 13.58], [1.62, 1.6, 13.58], [0.0, 0.0, 15.17], [3.25, 3.25, 15.17], [4.9, 1.62, 16.76], [1.6, 4.87, 16.76], [0.0, 3.25, 18.34], [3.25, 0.0, 18.34], [1.62, 1.65, 19.93], [4.87, 4.84, 19.93], [3.25, 3.25, 21.51], [0.0, 0.0, 21.51], [1.65, 4.87, 23.1], [4.84, 1.62, 23.1], [3.12, 0.15, 24.72], [0.02, 3.2, 24.67], [4.92, 4.96, 26.17], [1.51, 1.6, 26.45], [0.36, 18.65, 27.89], [2.83, 3.76, 27.63], [2.25, 5.23, 29.75], [4.59, 11.93, 6.93], [4.15, 10.09, 8.79], [5.99, 6.09, 9.09], [1.65, 11.23, 10.23], [4.76, 8.14, 10.55], [3.06, 12.83, 11.99], [0.05, 9.76, 12.02], [4.87, 11.4, 13.58], [1.62, 8.09, 13.58], [0.0, 6.5, 15.17], [3.25, 9.74, 15.17], [4.9, 8.12, 16.76], [1.6, 11.37, 16.76], [0.0, 9.74, 18.34], [3.25, 6.5, 18.34], [1.62, 8.15, 19.93], [4.87, 11.34, 19.93], [3.25, 9.74, 21.51], [0.0, 6.5, 21.51], [1.65, 11.37, 23.1], [4.84, 8.12, 23.1], [3.13, 6.64, 24.73], [0.02, 9.7, 24.68], [4.89, 11.45, 26.17], [1.5, 8.1, 26.44], [0.39, 5.67, 27.9], [2.81, 10.26, 27.64], [2.16, 11.68, 29.79], [4.59, 18.42, 6.93], [4.15, 16.59, 8.79], [5.99, 12.59, 9.09], [1.65, 17.72, 10.23], [4.76, 14.64, 10.55], [3.06, 19.33, 11.99], [0.05, 16.26, 12.02], [4.87, 17.89, 13.58], [1.62, 14.59, 13.58], [0.0, 12.99, 15.17], [3.25, 16.24, 15.17], [4.9, 14.62, 16.76], [1.6, 17.87, 16.76], [0.0, 16.24, 18.34], [3.25, 12.99, 18.34], [1.62, 14.64, 19.93], [4.87, 17.84, 19.93], [3.25, 16.24, 21.51], [0.0, 12.99, 21.51], [1.65, 17.87, 23.1], [4.84, 14.62, 23.1], [3.12, 13.14, 24.72], [0.02, 16.2, 24.67], [4.89, 17.95, 26.16], [1.49, 14.59, 26.45], [0.35, 12.15, 27.9], [2.8, 16.76, 27.63], [2.19, 18.21, 29.76], [5.74, 14.66, 54.51], [4.68, 12.71, 52.99], [0.37, 12.72, 51.47], [5.82, 14.66, 48.37], [4.76, 12.71, 46.85], [0.44, 12.71, 45.33], [5.82, 14.66, 42.26], [4.76, 12.71, 40.74], [0.44, 12.71, 39.22], [5.89, 14.66, 36.11], [4.83, 12.71, 34.58], [0.52, 12.71, 33.05], [5.74, 18.56, 54.51], [4.68, 16.61, 52.99], [0.37, 16.61, 51.47], [5.82, 18.56, 48.37], [4.76, 16.61, 46.85], [0.44, 16.61, 45.33], [5.82, 18.56, 42.26], [4.76, 16.61, 40.74], [0.44, 16.61, 39.22], [5.89, 18.56, 36.12], [4.83, 16.6, 34.59], [0.52, 16.61, 33.06], [2.49, 16.61, 54.51], [1.44, 14.66, 52.99], [3.62, 14.66, 51.47], [2.57, 16.61, 48.37], [1.51, 14.66, 46.85], [3.69, 14.66, 45.33], [2.57, 16.61, 42.26], [1.51, 14.66, 40.74], [3.69, 14.66, 39.22], [2.65, 16.6, 36.12], [1.58, 14.66, 34.58], [3.76, 14.66, 33.05], [5.74, 2.97, 54.51], [4.68, 1.02, 52.99], [0.37, 1.02, 51.47], [5.82, 2.97, 48.37], [4.76, 1.02, 46.85], [0.44, 1.02, 45.33], [5.82, 2.97, 42.26], [4.76, 1.02, 40.74], [0.44, 1.02, 39.22], [5.89, 2.96, 36.12], [4.83, 1.02, 34.59], [0.52, 1.01, 33.05], [2.49, 1.02, 54.51], [1.44, 18.56, 52.99], [3.62, 18.56, 51.47], [2.57, 1.02, 48.37], [1.51, 18.56, 46.85], [3.69, 18.56, 45.33], [2.57, 1.02, 42.26], [1.51, 18.56, 40.74], [3.69, 18.56, 39.22], [2.64, 1.02, 36.12], [1.58, 18.56, 34.6], [3.77, 18.56, 33.07], [5.74, 6.87, 54.51], [4.68, 4.91, 52.99], [0.37, 4.92, 51.47], [5.82, 6.87, 48.37], [4.76, 4.92, 46.85], [0.44, 4.91, 45.33], [5.82, 6.87, 42.26], [4.76, 4.92, 40.74], [0.44, 4.91, 39.22], [5.89, 6.87, 36.12], [4.82, 4.91, 34.59], [0.51, 4.92, 33.07], [2.49, 4.92, 54.51], [1.44, 2.97, 52.99], [3.62, 2.97, 51.47], [2.57, 4.92, 48.37], [1.51, 2.97, 46.85], [3.69, 2.97, 45.33], [2.57, 4.92, 42.26], [1.51, 2.97, 40.74], [3.69, 2.97, 39.22], [2.64, 4.91, 36.12], [1.58, 2.97, 34.58], [3.76, 2.97, 33.05], [5.74, 10.76, 54.51], [4.68, 8.81, 52.99], [0.37, 8.82, 51.47], [5.82, 10.76, 48.37], [4.76, 8.82, 46.85], [0.44, 8.81, 45.33], [5.82, 10.76, 42.26], [4.76, 8.82, 40.74], [0.44, 8.81, 39.22], [5.9, 10.76, 36.11], [4.83, 8.81, 34.58], [0.52, 8.81, 33.05], [2.49, 8.82, 54.51], [1.44, 6.86, 52.99], [3.62, 6.87, 51.47], [2.57, 8.81, 48.37], [1.51, 6.87, 46.85], [3.69, 6.86, 45.33], [2.57, 8.81, 42.26], [1.51, 6.87, 40.74], [3.69, 6.86, 39.22], [2.65, 8.81, 36.11], [1.58, 6.86, 34.59], [3.76, 6.86, 33.06], [2.49, 12.71, 54.51], [1.44, 10.76, 52.99], [3.62, 10.77, 51.47], [2.57, 12.71, 48.37], [1.51, 10.76, 46.85], [3.69, 10.76, 45.33], [2.57, 12.71, 42.26], [1.51, 10.76, 40.74], [3.69, 10.76, 39.22], [2.65, 12.71, 36.11], [1.58, 10.76, 34.59], [3.77, 10.76, 33.06]], "largest_force_eV_per_A": 0.023}, "notes_on_the_results": {"warnings": ["AgInTe₂'s bare levels, and so the dipole, are those of its partly filled plane, and may be far from a real surface's. So may the line-up, where the crystals hardly bond."]}, "run_times": ["structure search with the learned potential PET-MAD and D3 (204 atoms): 429 s on 16 vCPUs (AMD EPYC).", "r²SCAN+rVV10 potentials and edges of a bulk crystal in our DFT code, 2 runs (3 to 8 atoms): 3 to 6 s each on 16 vCPUs (AMD EPYC).", "HSE06 band edges of a bulk crystal in our DFT code, 2 runs (3 to 8 atoms): 6 to 16 s each on 16 vCPUs (AMD EPYC).", "r²SCAN+rVV10 relaxation of a slab in our DFT code (204 atoms): 1,114 s on 60 vCPUs (Intel Xeon).", "r²SCAN+rVV10 single point of a slab in our DFT code (204 atoms): 429 s on 60 vCPUs (Intel Xeon).", "r²SCAN+rVV10 relaxation of a slab in our DFT code, 2 runs (84 to 120 atoms): 550 to 775 s each on 16 vCPUs (Intel Xeon).", "r²SCAN+rVV10 single point of a slab in our DFT code, 2 runs (84 to 120 atoms): 247 to 280 s each on 16 vCPUs (Intel Xeon)."]}